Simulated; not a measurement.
{"formula": "Hf2(AsO4)2(SO4)", "space_group": "Cc", "property": "surface energy and band edges", "of": {"face": "(1 0 -1)", "terminations": ["HfO, with O at 0.15 Å and O at 0.30 Å beneath it as cut", "HfO, with O at 0.15 Å and O at 0.41 Å beneath it as cut"]}, "method": {"name": "r²SCAN on a slab", "program": "dft"}, "notes": ["The cut breaks 6.8 Hf–O (2.00 to 2.16 Å) bonds per nm², for the two new faces together.", "The slab's two sides differ, so its energy and stress are their means, and any pair of numbers is in the order of the terminations.", "The slab is bare and stoichiometric. A learned potential (PET-OMat) chose its cut.", "The values leave out spin–orbit coupling.", "The remaining notes are on the crystal's structure and ground state.", "The gap in r²SCAN is typically 20 to 30% too narrow, by our tests."], "caution": "Some of these results are doubtful; see the notes after them.", "values": {"mean_surface_energy_J_per_m2": null, "ionisation_energy_eV": null, "electron_affinity_eV": null}, "structure": {"cell": {"a": 15.705, "b": 9.029, "c": 9.437, "beta": 124.31}, "sites": [["Hf", "4a", 0, 0.2501, 0], ["Hf", "4a", 0.2172, 0.2498, 0.6451], ["As", "4a", 0.1126, 0.037, 0.8248], ["As", "4a", 0.4696, 0.1077, 0.8232], ["S", "4a", 0.248, 0.3883, 0.3173], ["O", "4a", 0.039, 0.0668, 0.1501], ["O", "4a", 0.0359, 0.1429, 0.8518], ["O", "4a", 0.0721, 0.3274, 0.5059], ["O", "4a", 0.1608, 0.3192, 0.1597], ["O", "4a", 0.1929, 0.1435, 0.8051], ["O", "4a", 0.1862, 0.072, 0.4962], ["O", "4a", 0.2365, 0.3737, 0.4604], ["O", "4a", 0.2557, 0.4541, 0.7874], ["O", "4a", 0.3435, 0.3135, 0.3593], ["O", "4a", 0.369, 0.2072, 0.7838], ["O", "4a", 0.4558, 0.0724, 0.3436], ["O", "4a", 0.4836, 0.1273, 0.6616]], "relaxed_in": "r²SCAN", "starting_structure": "a guess, made by putting other elements into another crystal's structure, and relaxing or resizing it with learned potentials", "slab": {"atoms": 170, "thickness_A": 23.6, "surface_cell": {"a": 9.03, "b": 12.99, "gamma": 90.0}}}, "ground_state": {"method": "r²SCAN", "program": "dft", "energy_above_hull_meV_per_atom": 0, "magnetic_order": "none"}, "notes_on_the_results": {"notes": ["As cut, the slab has an electric field inside, from a polar cut or from charge that passes between its sides, and it wasn't relaxed. Another termination of this face needn't have one. Such a field tilts a slab's levels, and makes its energy depend on its thickness. So its figures are unreliable, and none is given as a value."], "on_the_method": {"known_error": "None applies, since it gives no value."}}, "run_times": {"this_property": ["The learned potential PET-OMat, first guess at the structure, which DFT may not use (34 atoms): 16 s on 4 vCPUs (Intel Xeon).", "The learned potential PET-OMat, screening and relaxations of candidate slabs, 7 runs: from 2.4 min (at most 128 atoms, 1 face) to 17 min (at most 128 atoms, 13 faces) on 16 vCPUs, summing to 46 min.", "r²SCAN single point, 22 runs: from 20 s (34 atoms, 36 k-points) to 21 min (170 atoms, 24 k-points, cell with vacuum) on 16 vCPUs, summing to 90 min.", "r²SCAN relaxation in a fixed cell, 4 runs (4 k-points, cell with vacuum): from 3.0 min (102 atoms, 11 steps) to 13 min (170 atoms, 15 steps) on 16 vCPUs (Intel Xeon), summing to 25 min.", "r²SCAN single point with band energies, 2 runs (170 atoms, 6 k-points, bands at 14 k-points, cell with vacuum): 9.7 to 11 min each on 16 vCPUs (Intel Xeon).", "r²SCAN single point with band energies, 2 runs (34 atoms, bands at 1 k-point): 36 s (2×2×2 k-mesh) and 56 s (16 k-points) on 4 vCPUs (Intel Xeon).", "HSE06 single point with band energies (34 atoms, 2×2×2 k-mesh, bands at 2 k-points): 39 s on 16 vCPUs (AMD EPYC).", "HSE06 single point (102 atoms, 2 k-points, cell with vacuum): 3.6 min on 16 vCPUs (Intel Xeon).", "Together these used 50 vCPU-hours.", "These runs were for 7 cuts of its faces together."]}}